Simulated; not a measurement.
{"formula": "LaPd4Ge", "space_group": "Cmmm", "property": "orbital make-up of the electronic states", "method": {"name": "r²SCAN, with Löwdin's projections of the states", "program": "our DFT code", "known_error": "In our tests on 61 crystals, our DFT code and VASP agreed within 0.05 eV on a centre and 1 point on a share nine times in ten, but another choice of orbitals often changes a share by 10 to 60% of itself, and typically moves a centre by 0.1 eV, or by 0.3 for an early metal's d and 0.7 for a metal's p."}, "notes": ["Our DFT code projects the states on free atoms' orbitals, made orthogonal by Löwdin's method, and our own script averages over energy, so counts and shares are approximate.", "A shell's centre is the mean energy of the middle 80% of its filled states, over all its element's atoms, and its marks are the means around their 10% and 90% points. Its count includes its share of the bonds, so a formally empty shell has one too.", "Energies are from the Fermi level, and states are counted down to −12 eV, or −17 for La 5d, Ge 4s and Ge 4p. A shell may have gaps between its marks, so its centre is a mean and needn't be a level. Weight in a distant band can pull a mark far out, and the centre too.", "Densities of states are of both spins, and are converged to about 5%, except beside narrow peaks and in dips. Those at the Fermi level are averaged over about 0.1 eV, so beside a steep edge they take in its tail.", "The rest of the states lies in shells that aren't named, such as most elements' outer s, or in no orbital, as between the atoms. Most metals' empty p shells aren't projected on, so their neighbours' counts and shares take in part of that weight.", "The d shell of La is wide enough to take in part of the neighbours' states, so its weight in the filled states and at the Fermi level can be too high.", "The f shell of La is empty in the free atom, so its count is mixed in from other states, and its weight in the filled states and at the Fermi level depends much on the projection."], "structure": {"cell": {"a": 5.622, "b": 8.681, "c": 4.461}, "sites": [["La", "2a", 0, 0, 0], ["Pd", "4f", 0.25, 0.25, 0.5], ["Pd", "4i", 0, 0.3397, 0], ["Ge", "2c", 0.5, 0, 0.5]], "relaxed_in": "r²SCAN", "starting_structure": "a guess, made by putting other elements into another crystal's structure, and relaxing or resizing it with learned potentials"}, "values": {"filled_shells": {"La 5d": {"electrons_per_atom": 1.9, "centre_eV": -3.07, "lower_mark_eV": -5.7, "upper_mark_eV": -0.6}, "La 4f": {"electrons_per_atom": 0.2, "centre_eV": -2.42, "lower_mark_eV": -4.5, "upper_mark_eV": -0.5}, "Pd 4d": {"electrons_per_atom": 9.3, "centre_eV": -3.21, "lower_mark_eV": -4.9, "upper_mark_eV": -1.6}, "Ge 4s": {"electrons_per_atom": 1.4, "centre_eV": -9.54, "lower_mark_eV": -10.3, "upper_mark_eV": -4.0}, "Ge 4p": {"electrons_per_atom": 2.9, "centre_eV": -3.71, "lower_mark_eV": -5.9, "upper_mark_eV": -0.6}}, "states_at_the_fermi_level_per_eV_per_atom": 0.47, "mean_states_per_eV_per_atom_in_ranges_from_the_fermi_level": {"−1.5 to 0 eV": 0.5, "−0.3 to 0 eV": 0.42, "0 to 0.3 eV": 0.4, "0 to 1.5 eV": 0.52}, "shares_at_the_fermi_level_percent": {"Pd 4d": 38, "Ge 4p": 22, "La 5d": 17, "Ge 4s": 2, "La 4f": 2, "the rest": 20}, "states_at_the_fermi_level_per_eV_per_atom_of_its_element": {"La 5d": 0.47, "La 4f": 0.054, "Pd 4d": 0.26, "Ge 4s": 0.066, "Ge 4p": 0.61}}, "ground_state": {"method": "r²SCAN", "program": "our DFT code", "energy_above_hull_meV_per_atom": 0, "magnetic_order": "none"}, "notes_on_the_results": {"notes": ["Within 1.5 eV of the Fermi level the density of states, per eV and atom and averaged over about 0.1 eV, is highest (1.14) at the lower end of that range. Within 1.5 eV of the Fermi level it is lowest (0.27) at −0.45 eV."]}, "run_times": {"this_property": ["Our DFT code, r²SCAN single point with density of states (6 atoms, 8×8×8 k-mesh, 2,940-point k-mesh for the density of states): 21 s on 16 vCPUs (AMD EPYC)."]}}